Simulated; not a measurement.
{"material": "Pnnm NiSb₂(110) on P2₁2₁2₁ As₂O₅(101)", "family": "metals on semiconductors and insulators", "design": {"substrate": "As2O5", "film": "NiSb2", "fit": 1}, "method": "One abrupt interface between two stoichiometric slabs in vacuum, at 0 K, with the film strained to the substrate. Indices are on the axes of each space group's standard setting. Each crystal was relaxed beforehand in r²SCAN+rVV10 in VASP. The learned potential PET-MAD ranked its faces and endings, and with D3 chose the arrangement, and but for magnetic metals and some other magnets set the film's thinning and inner displacements and each slab's far face, which DFT holds as they are. r²SCAN+rVV10 in our DFT code (PAW, 480 eV, dipole correction) relaxed up to 6 Å on each side of the interface, and the same atoms of each slab alone, for up to three pairs of endings. The values are those of the pair with the highest work of separation less the cost of its two cuts, which is the potential's less what the bare slabs gain in DFT. Band edges are those of the unstrained bulk crystals in HSE06, plus any spin–orbit shift from r²SCAN in VASP, lined up by the atoms' potentials in each slab's middle, and followed to the interface along any field there.", "check_against_measurements": {"summary": "The barriers were compared with published measurements on 249 pairs, whatever face was measured and with a pair's two barriers related by its measured gap, and were 0.45 eV off for electrons and 0.53 for holes (root mean square), with the largest misses on wide gaps. Their differences between two substrates under one metal beat predicting none, though for electrons only narrowly without the gaps of over 5 eV, but those between two metals on one substrate didn't: they were 0.44 eV off against 0.38, though 70% of those measured at 0.2 eV or more had the right sign. The works were compared with those of 62 pairs, mostly from liquid drops on ceramics or glass and then raised by 28% (the median by which the solid metals' calculated surface energies exceed their liquids' measured surface tensions), and were 0.76 J/m² too high on average, most of all on nitrides, SiC and diamond, and their differences were worse than predicting none (1.04 against 0.54 J/m²). The dipole is unchecked. Where two metals' barriers were calculated to differ by 0.65 eV or more, the measured difference was typically a third of that, so a ranking of metals is the calculation's, and may not hold in real contacts. The 25 electron barriers that were calculated at 0.6 eV or less, with 1.5 eV or more for holes, were 0.5 eV too low on average. About a fifth of the library was added after this comparison: most of its magnets, ordered alloys and semimetals, every crystal of over 24 atoms, and those with Pr, Nd or a noble gas. Eleven electron barriers with those metals, seven of them Cr's, were then 0.77 eV off, or 0.43 without Cr on BN, which was 2.2 eV too low. Three more were stopped unfinished.", "properties": {"electron barrier": {"bar": "missed, with an error in a change of substrate of 0.63 eV, against a bar of 0.40 and 1.31 for predicting no change", "least_change_taken_as_resolved": "0.65 eV"}, "hole barrier": {"bar": "missed, with an error in a change of substrate of 0.80 eV, against a bar of 0.40 and 1.71 for predicting no change", "least_change_taken_as_resolved": "0.8 eV"}}, "failed": {"a barrier's change between two metals on one substrate": "an error of 0.44 eV, against a bar of 0.40 and 0.38 for predicting no change", "work of separation": "an error in a change of 1.04 J/m², against a bar of 0.45 and 0.54 for predicting no change"}}, "known_limit": "Against measurements of liquid metals on crystals with a gap, this method's works of separation did worse than predicting no change. They are those of ideal, clean faces, and can be many times the measured ones, above all on diamond, SiC and nitrides.", "warnings": ["Only those faces of As₂O₅ that have small cells were tried, so it may have one of lower energy.", "Nothing tests how far the two crystals would react in time, or whether this interface could be grown. Other faces, endings or oxygen contents can give very different values."], "caution": "Some of these results are doubtful; see the notes after them.", "substrate": {"formula": "As2O5", "space_group": "P2_12_12_1", "lattice_lengths_A": [4.635, 8.477, 8.655], "face": "(101)", "cells_in_the_ending": 1, "outer_planes_before_relaxing": "As, O₃ at 0.6 Å, AsO₄ at 1.2 Å, AsO₂ at 1.5 Å (the cut goes through a plane of As₂, and leaves it partly filled, with As)", "on_the_relaxed_bare_face": "each element's outermost atom lies at a depth of 0.0 Å for As and 0.3 Å for O", "hse06_gap_eV": 3.79, "r2scan_rvv10_gap_without_spin_orbit_coupling_eV": 2.52, "spin_orbit_coupling_included": true, "bare_ionisation_energy_eV": 9.22, "bare_electron_affinity_eV": 5.43}, "film": {"formula": "NiSb2", "space_group": "Pnnm", "lattice_lengths_A": [5.172, 6.294, 3.848], "face": "(110)", "cells_in_the_ending": 1, "outer_planes_before_relaxing": "Sb, Sb at 1.1 Å, Ni₂ at 1.7 Å, Sb at 2.2 Å", "on_the_relaxed_bare_face": "each element's outermost atom lies at a depth of 0.0 Å for Sb and 1.7 Å for Ni", "note": "The lattice lengths are the unstrained crystal's, and the bare levels the strained film's.", "bare_work_function_eV": 4.55}, "fit": "5 cells of NiSb₂(110) on 2 of As₂O₅(101), with [1-10] along [010], in 166.5 Å² and 370 atoms; the film is strained by +4.0% and +2.1% in the plane and −1.7% along its normal", "values": {"electron_barrier_eV": 0.44, "hole_barrier_eV": 3.35, "work_of_separation_J_per_m2": 1.3, "shortest_distance_across_A": 1.94, "interface_dipole_eV": -1.33}, "standard_errors": {}, "definitions": {"electron_barrier_eV": "The substrate's conduction edge less the Fermi level.", "hole_barrier_eV": "The Fermi level less the substrate's valence edge.", "work_of_separation_J_per_m2": "The energy to part the interface into two relaxed slabs, with the film still strained.", "shortest_distance_across_A": "The shortest distance between an atom of the substrate and one of the film.", "interface_dipole_eV": "How far joining raises the film's levels against the substrate's, from where a common vacuum level puts them."}, "search": ["the learned potential PET-MAD, with D3's dispersion, relaxed 48 placings of 3 pairs of endings, and has a work of separation of 1.34 J/m² for this one", "As₂O₅ ends, before relaxing and in one cell of its face, in As, O₃ at 0.6 Å, AsO₄ at 1.2 Å, AsO₂ at 1.5 Å (the cut goes through a plane of As₂, and leaves it partly filled, with As)", "NiSb₂ ends, before relaxing and in one cell of its face, in Sb, Sb at 1.1 Å, Ni₂ at 1.7 Å, Sb at 2.2 Å"], "other_endings": ["in the same DFT with NiSb₂ ending in Sb, Ni₂ at 0.6 Å, Sb at 1.1 Å, Sb at 2.2 Å, which ranks 0.07 J/m² behind: electron barrier 0.41 eV, hole barrier 3.38 eV, dipole −1.12 eV and work of separation 1.27 J/m², with a bare work function of 4.72 eV for NiSb₂ and Ni–O nearest across (its joined cell's furthest atom, of O, moved 1.08 Å; less sure, for charge in r²SCAN's own bands and the start of a reaction or of mixing)", "in the same DFT with NiSb₂ ending in Sb, Sb at 0.6 Å, Sb at 1.8 Å, Ni₂ at 2.3 Å, which ranks 0.23 J/m² behind: electron barrier 0.32 eV, hole barrier 3.47 eV, dipole −1.13 eV and work of separation 1.09 J/m², with a bare work function of 4.62 eV for NiSb₂ and Sb–O nearest across (its joined cell's furthest atom, of Sb, moved 2.49 Å; less sure, for charge in r²SCAN's own bands, a rearranged joined cell and the start of a reaction or of mixing)"], "bonding": "shortest distance across 1.94 Å (Ni–O, the film's atom first); contacts within 1.17 times their covalent radii and 0.7 Å of both atoms' shortest: Ni–O 0.6 per nm² at 1.94 Å, Sb–O 4.8 per nm² at 2.00–2.36 Å, Ni–As 1.2 per nm² at 2.23–2.39 Å, Sb–As 0.6 per nm² at 2.87 Å", "structure": {"cell_A": [[8.477, 0.0, 0.0], [0.0, 19.637, 0.0], [0.0, 0.0, 46.08]], "symbols": "As O O O O O As O O O O As O As As O As O O O O As O O O O O As As O O O O O As O O O O As O As As O As O O O O As O O O O O As As O O O O O As O O O O As O As As O As O O O O As O O O O O As As O O O O O As O O O O As O As As O As O O O O As O O O O O As As O O O O O As O O O O As O As As O As O O O O As O O O O O As As O O O O O As O O O O As O As As O As O O O O As O O O O O As As O O O O O As O O O O As O As As O As O O O O As O O O O O As As O O O O O As O O O O As O As As O As O O O O As O O O O O As As O O O O O As O O O O As O As As O As O O O O As O O O O O As As O O O O O As O O O O As O As As O As O O O O As O O O O O As Sb Sb Ni Ni Sb Sb Sb Sb Ni Ni Sb Sb Sb Sb Ni Ni Sb Sb Sb Sb Ni Ni Sb Sb Sb Sb Ni Ni Sb Sb Sb Sb Ni Ni Sb Sb Sb Sb Ni Ni Sb Sb Sb Sb Ni Ni Sb Sb Sb Sb Ni Ni Sb Sb Sb Sb Ni Ni Sb Sb Sb Sb Ni Ni Sb Sb Sb Sb Ni Ni Sb Sb Sb Sb Ni Ni Sb Sb Sb Sb Ni Ni Sb Sb Sb Sb Ni Ni Sb Sb", "substrate_atoms": 280, "positions_from_the_learned_potential_A": [[1.4, 9.42, 7.01], [1.81, 1.32, 7.32], [5.27, 8.39, 7.35], [7.64, 3.14, 7.43], [4.23, 0.94, 8.09], [8.44, 9.27, 8.09], [2.94, 2.11, 8.44], [2.53, 8.62, 8.14], [1.9, 3.56, 8.35], [6.39, 6.06, 8.41], [4.96, 5.98, 8.52], [4.22, 9.03, 8.37], [4.34, 3.25, 8.47], [0.16, 3.44, 8.64], [4.6, 4.56, 9.53], [0.06, 4.98, 9.43], [8.23, 8.95, 9.75], [0.11, 2.15, 9.82], [2.72, 1.59, 10.05], [6.1, 4.34, 10.26], [6.62, 9.4, 9.99], [7.14, 5.91, 10.11], [4.17, 8.7, 10.07], [8.4, 7.29, 10.07], [3.31, 4.87, 10.53], [0.94, 9.67, 10.69], [5.85, 6.9, 10.86], [1.25, 1.68, 11.12], [5.54, 8.61, 11.28], [1.54, 3.38, 11.66], [5.13, 0.58, 11.7], [7.61, 5.35, 11.77], [4.19, 2.95, 12.1], [8.26, 1.6, 12.19], [2.94, 4.28, 12.32], [2.31, 0.93, 12.43], [1.9, 5.79, 12.38], [6.92, 8.71, 12.44], [4.27, 8.07, 12.49], [3.96, 1.35, 12.62], [4.42, 5.24, 12.86], [0.28, 5.74, 12.9], [4.52, 6.77, 13.58], [0.18, 7.27, 13.61], [8.2, 1.34, 13.85], [0.04, 4.42, 13.95], [2.68, 3.81, 14.04], [6.15, 6.72, 14.08], [6.56, 1.79, 14.09], [7.19, 8.24, 14.16], [4.06, 1.1, 14.29], [8.44, 9.55, 14.38], [3.31, 7.1, 14.7], [0.92, 2.1, 14.75], [5.79, 9.14, 14.83], [1.29, 3.87, 15.16], [5.53, 1.02, 15.4], [1.56, 5.55, 15.73], [5.16, 2.78, 15.81], [7.55, 7.6, 15.86], [4.2, 5.15, 16.19], [8.29, 3.78, 16.27], [2.95, 6.46, 16.4], [2.33, 3.09, 16.47], [1.91, 7.98, 16.48], [6.92, 1.07, 16.53], [4.28, 0.47, 16.61], [3.96, 3.54, 16.71], [4.42, 7.43, 16.95], [0.28, 7.93, 16.99], [4.52, 8.96, 17.66], [0.18, 9.46, 17.7], [8.2, 3.53, 17.94], [0.04, 6.6, 18.04], [2.68, 6.0, 18.12], [6.15, 8.91, 18.16], [6.56, 3.98, 18.18], [7.19, 0.61, 18.25], [4.06, 3.29, 18.38], [8.44, 1.92, 18.46], [3.31, 9.29, 18.79], [0.92, 4.29, 18.84], [5.79, 1.51, 18.92], [1.29, 6.05, 19.25], [5.53, 3.2, 19.49], [1.56, 7.74, 19.82], [5.16, 4.97, 19.89], [7.55, 9.79, 19.94], [4.2, 7.33, 20.27], [8.29, 5.97, 20.36], [2.95, 8.65, 20.49], [2.33, 5.28, 20.56], [1.91, 0.35, 20.57], [6.92, 3.26, 20.61], [4.28, 2.65, 20.7], [3.96, 5.72, 20.8], [4.42, 9.62, 21.03], [0.28, 0.3, 21.07], [4.52, 1.33, 21.75], [0.18, 1.83, 21.79], [8.19, 5.7, 22.02], [0.04, 8.8, 22.11], [2.68, 8.18, 22.22], [6.16, 1.26, 22.23], [6.57, 6.15, 22.32], [7.19, 2.78, 22.31], [4.07, 5.53, 22.48], [8.43, 4.11, 22.56], [3.47, 1.82, 23.01], [0.87, 6.49, 22.97], [5.77, 3.66, 22.96], [1.28, 8.25, 23.3], [5.53, 5.3, 23.57], [1.66, 0.15, 23.61], [5.21, 7.08, 24.16], [7.51, 2.16, 24.09], [4.21, 9.5, 24.15], [8.26, 8.3, 24.41], [2.89, 0.98, 24.57], [2.33, 7.49, 24.68], [1.77, 2.39, 24.88], [6.91, 5.25, 24.71], [4.2, 4.69, 24.73], [3.96, 7.96, 24.8], [4.22, 1.89, 25.51], [0.1, 2.4, 25.36], [4.44, 3.51, 25.92], [0.2, 3.98, 26.02], [8.25, 8.01, 26.05], [8.07, 1.43, 26.64], [2.39, 0.14, 26.06], [6.04, 3.46, 26.49], [6.68, 8.57, 26.47], [7.14, 5.01, 26.46], [4.1, 8.12, 26.53], [8.47, 6.4, 26.43], [3.49, 4.02, 27.22], [0.85, 8.74, 27.12], [5.58, 6.05, 26.76], [5.53, 7.6, 27.47], [1.4, 19.23, 7.01], [1.81, 11.14, 7.32], [5.27, 18.21, 7.35], [7.64, 12.96, 7.43], [4.23, 10.76, 8.09], [8.44, 19.09, 8.09], [2.94, 11.92, 8.44], [2.53, 18.44, 8.14], [1.9, 13.38, 8.35], [6.39, 15.88, 8.41], [4.96, 15.8, 8.52], [4.22, 18.85, 8.37], [4.34, 13.07, 8.47], [0.16, 13.26, 8.64], [4.6, 14.38, 9.53], [0.06, 14.8, 9.43], [8.23, 18.77, 9.75], [0.11, 11.97, 9.82], [2.72, 11.41, 10.05], [6.1, 14.16, 10.26], [6.62, 19.22, 9.99], [7.14, 15.73, 10.11], [4.17, 18.52, 10.07], [8.4, 17.11, 10.07], [3.31, 14.69, 10.53], [0.94, 19.49, 10.69], [5.85, 16.71, 10.86], [1.25, 11.5, 11.12], [5.54, 18.43, 11.28], [1.54, 13.2, 11.66], [5.13, 10.4, 11.7], [7.61, 15.17, 11.77], [4.19, 12.77, 12.1], [8.26, 11.42, 12.19], [2.94, 14.09, 12.32], [2.31, 10.75, 12.43], [1.9, 15.61, 12.38], [6.92, 18.52, 12.44], [4.27, 17.89, 12.49], [3.96, 11.17, 12.62], [4.42, 15.06, 12.86], [0.28, 15.56, 12.9], [4.52, 16.59, 13.58], [0.18, 17.09, 13.61], [8.2, 11.16, 13.85], [0.04, 14.23, 13.95], [2.68, 13.63, 14.04], [6.15, 16.54, 14.08], [6.56, 11.61, 14.09], [7.19, 18.06, 14.16], [4.06, 10.92, 14.29], [8.44, 19.37, 14.38], [3.31, 16.92, 14.7], [0.92, 11.92, 14.75], [5.79, 18.96, 14.83], [1.29, 13.68, 15.16], [5.53, 10.83, 15.4], [1.56, 15.37, 15.73], [5.16, 12.6, 15.81], [7.55, 17.42, 15.86], [4.2, 14.96, 16.19], [8.29, 13.6, 16.27], [2.95, 16.28, 16.4], [2.33, 12.91, 16.47], [1.91, 17.8, 16.48], [6.92, 10.89, 16.53], [4.28, 10.28, 16.61], [3.96, 13.35, 16.71], [4.42, 17.25, 16.95], [0.28, 17.75, 16.99], [4.52, 18.77, 17.66], [0.18, 19.28, 17.7], [8.2, 13.35, 17.94], [0.04, 16.42, 18.04], [2.68, 15.82, 18.12], [6.15, 18.73, 18.16], [6.56, 13.79, 18.18], [7.19, 10.43, 18.25], [4.06, 13.1, 18.38], [8.44, 11.74, 18.46], [3.31, 19.11, 18.79], [0.92, 14.1, 18.84], [5.79, 11.33, 18.92], [1.29, 15.87, 19.25], [5.53, 13.02, 19.49], [1.56, 17.56, 19.82], [5.16, 14.79, 19.89], [7.55, 19.6, 19.94], [4.2, 17.15, 20.27], [8.29, 15.79, 20.36], [2.95, 18.47, 20.49], [2.33, 15.1, 20.56], [1.91, 10.17, 20.57], [6.92, 13.08, 20.61], [4.28, 12.47, 20.7], [3.96, 15.54, 20.8], [4.42, 19.44, 21.03], [0.28, 10.12, 21.07], [4.52, 11.14, 21.75], [0.18, 11.65, 21.79], [8.18, 15.54, 22.01], [0.03, 18.6, 22.12], [2.69, 17.89, 22.17], [6.14, 11.1, 22.3], [6.54, 15.96, 22.25], [7.18, 12.61, 22.31], [4.04, 15.28, 22.48], [8.42, 13.94, 22.57], [3.21, 11.45, 22.76], [0.81, 16.31, 23.03], [5.79, 13.5, 23.03], [1.32, 18.07, 23.28], [5.51, 15.19, 23.54], [1.55, 9.93, 23.94], [5.19, 16.96, 24.01], [7.58, 11.95, 24.09], [4.26, 19.39, 24.26], [8.46, 18.21, 24.59], [2.99, 10.84, 24.45], [2.39, 17.32, 24.62], [1.96, 12.38, 24.6], [6.9, 15.23, 24.68], [4.31, 14.66, 24.91], [4.0, 17.81, 24.81], [4.52, 11.81, 24.82], [0.34, 12.34, 25.14], [4.52, 13.19, 25.76], [0.25, 13.89, 25.82], [8.44, 17.77, 26.2], [0.3, 11.37, 26.55], [2.87, 10.43, 26.19], [6.11, 13.19, 26.37], [6.72, 17.71, 26.3], [7.19, 14.71, 26.33], [4.15, 17.72, 26.52], [0.6, 16.27, 26.62], [3.42, 13.1, 27.04], [0.39, 18.8, 27.47], [5.42, 16.11, 28.05], [5.56, 17.77, 27.66], [3.85, 7.62, 39.07], [6.11, 9.57, 38.16], [7.77, 7.61, 37.41], [3.54, 9.58, 37.47], [0.95, 9.58, 37.18], [3.71, 7.62, 35.9], [6.54, 7.62, 35.29], [0.91, 9.58, 34.27], [2.56, 7.62, 33.65], [6.79, 9.58, 33.65], [4.21, 9.59, 33.08], [7.03, 7.65, 31.97], [1.39, 7.6, 31.42], [4.3, 9.72, 30.22], [5.91, 7.65, 29.68], [1.74, 9.69, 29.85], [7.6, 9.74, 29.49], [2.16, 7.7, 28.46], [3.85, 11.55, 39.07], [6.11, 13.5, 38.16], [7.77, 11.54, 37.41], [3.54, 13.51, 37.47], [0.95, 13.5, 37.18], [3.71, 11.54, 35.9], [6.54, 11.54, 35.29], [0.91, 13.51, 34.27], [2.56, 11.54, 33.65], [6.79, 13.51, 33.65], [4.2, 13.51, 33.03], [7.17, 11.55, 32.04], [1.5, 11.68, 31.36], [4.26, 13.54, 30.15], [5.96, 11.64, 29.88], [1.6, 13.62, 29.69], [7.57, 13.53, 29.31], [2.06, 11.45, 27.64], [3.85, 15.47, 39.07], [6.11, 17.43, 38.16], [7.77, 15.47, 37.41], [3.54, 17.44, 37.47], [0.95, 17.43, 37.18], [3.71, 15.47, 35.9], [6.54, 15.47, 35.29], [0.91, 17.43, 34.27], [2.56, 15.47, 33.65], [6.79, 17.44, 33.65], [4.22, 17.45, 33.26], [7.09, 15.44, 32.01], [1.49, 15.44, 31.4], [4.31, 17.41, 30.48], [6.0, 15.54, 29.8], [1.9, 17.44, 29.86], [7.88, 17.38, 29.76], [2.09, 15.64, 28.17], [3.85, 19.4, 39.07], [6.11, 1.72, 38.16], [7.77, 19.39, 37.41], [3.54, 1.73, 37.47], [0.95, 1.72, 37.18], [3.71, 19.4, 35.9], [6.54, 19.4, 35.29], [0.91, 1.72, 34.27], [2.56, 19.4, 33.65], [6.79, 1.73, 33.65], [4.21, 1.7, 33.01], [7.08, 19.38, 31.94], [1.48, 19.47, 31.36], [4.37, 1.65, 30.1], [5.99, 19.23, 29.54], [1.71, 1.69, 29.61], [7.57, 1.63, 28.8], [2.26, 19.48, 28.02], [3.85, 3.69, 39.07], [6.11, 5.64, 38.16], [7.77, 3.68, 37.41], [3.54, 5.65, 37.47], [0.95, 5.65, 37.18], [3.71, 3.69, 35.9], [6.54, 3.69, 35.29], [0.91, 5.65, 34.27], [2.56, 3.69, 33.65], [6.79, 5.65, 33.65], [4.21, 5.65, 33.06], [7.11, 3.66, 32.02], [1.45, 3.61, 31.39], [4.29, 5.53, 30.19], [6.01, 3.55, 29.81], [1.61, 5.64, 29.79], [7.53, 5.45, 29.22], [1.76, 3.74, 28.25]], "relaxed_positions_A": [[1.4, 9.42, 7.01], [1.81, 1.32, 7.32], [5.27, 8.39, 7.35], [7.64, 3.14, 7.43], [4.23, 0.94, 8.09], [8.44, 9.27, 8.09], [2.94, 2.11, 8.44], [2.53, 8.62, 8.14], [1.9, 3.56, 8.35], [6.39, 6.06, 8.41], [4.96, 5.98, 8.52], [4.22, 9.03, 8.37], [4.34, 3.25, 8.47], [0.16, 3.44, 8.64], [4.6, 4.56, 9.53], [0.06, 4.98, 9.43], [8.23, 8.95, 9.75], [0.11, 2.15, 9.82], [2.72, 1.59, 10.05], [6.1, 4.34, 10.26], [6.62, 9.4, 9.99], [7.14, 5.91, 10.11], [4.17, 8.7, 10.07], [8.4, 7.29, 10.07], [3.31, 4.87, 10.53], [0.94, 9.67, 10.69], [5.85, 6.9, 10.86], [1.25, 1.68, 11.12], [5.54, 8.61, 11.28], [1.54, 3.38, 11.66], [5.13, 0.58, 11.7], [7.61, 5.35, 11.77], [4.19, 2.95, 12.1], [8.26, 1.6, 12.19], [2.94, 4.28, 12.32], [2.31, 0.93, 12.43], [1.9, 5.79, 12.38], [6.92, 8.71, 12.44], [4.27, 8.07, 12.49], [3.96, 1.35, 12.62], [4.42, 5.24, 12.86], [0.28, 5.74, 12.9], [4.52, 6.77, 13.58], [0.18, 7.27, 13.61], [8.2, 1.34, 13.85], [0.04, 4.42, 13.95], [2.68, 3.81, 14.04], [6.15, 6.72, 14.08], [6.56, 1.79, 14.09], [7.19, 8.24, 14.16], [4.06, 1.1, 14.29], [8.44, 9.55, 14.38], [3.31, 7.1, 14.7], [0.92, 2.1, 14.75], [5.79, 9.14, 14.83], [1.29, 3.87, 15.16], [5.53, 1.02, 15.4], [1.56, 5.55, 15.73], [5.16, 2.78, 15.81], [7.55, 7.6, 15.86], [4.2, 5.15, 16.19], [8.29, 3.78, 16.27], [2.95, 6.46, 16.4], [2.33, 3.09, 16.47], [1.91, 7.98, 16.48], [6.92, 1.07, 16.53], [4.28, 0.47, 16.61], [3.96, 3.54, 16.71], [4.42, 7.43, 16.95], [0.28, 7.93, 16.99], [4.52, 8.96, 17.66], [0.18, 9.46, 17.7], [8.2, 3.53, 17.94], [0.04, 6.6, 18.04], [2.68, 6.0, 18.12], [6.15, 8.91, 18.16], [6.56, 3.98, 18.18], [7.19, 0.61, 18.25], [4.06, 3.29, 18.38], [8.44, 1.92, 18.46], [3.31, 9.29, 18.79], [0.92, 4.29, 18.84], [5.79, 1.51, 18.92], [1.29, 6.05, 19.25], [5.53, 3.2, 19.49], [1.56, 7.74, 19.82], [5.16, 4.97, 19.89], [7.55, 9.79, 19.94], [4.2, 7.33, 20.27], [8.29, 5.97, 20.36], [2.95, 8.65, 20.49], [2.33, 5.28, 20.56], [1.91, 0.35, 20.57], [6.92, 3.26, 20.61], [4.28, 2.65, 20.7], [3.96, 5.72, 20.8], [4.42, 9.62, 21.03], [0.28, 0.3, 21.07], [4.52, 1.33, 21.75], [0.18, 1.83, 21.79], [8.19, 5.71, 22.02], [0.05, 8.79, 22.09], [2.68, 8.18, 22.21], [6.16, 1.26, 22.2], [6.57, 6.15, 22.31], [7.19, 2.78, 22.33], [4.06, 5.53, 22.46], [8.43, 4.11, 22.53], [3.45, 1.8, 22.98], [0.9, 6.49, 22.94], [5.76, 3.67, 22.93], [1.28, 8.26, 23.31], [5.52, 5.31, 23.58], [1.65, 0.14, 23.59], [5.19, 7.09, 24.13], [7.51, 2.16, 24.04], [4.21, 9.53, 24.23], [8.25, 8.25, 24.37], [2.88, 0.97, 24.57], [2.34, 7.48, 24.65], [1.77, 2.39, 24.81], [6.9, 5.25, 24.69], [4.19, 4.69, 24.7], [3.96, 7.97, 24.81], [4.21, 1.89, 25.45], [0.11, 2.38, 25.31], [4.42, 3.5, 25.9], [0.19, 3.96, 25.96], [8.22, 7.97, 26.02], [8.1, 1.37, 26.53], [2.4, 0.14, 26.05], [6.02, 3.41, 26.43], [6.63, 8.52, 26.4], [7.13, 4.96, 26.46], [4.08, 8.08, 26.54], [8.43, 6.37, 26.44], [3.45, 4.01, 27.17], [0.86, 8.71, 27.03], [5.54, 6.01, 26.72], [5.53, 7.54, 27.47], [1.4, 19.23, 7.01], [1.81, 11.14, 7.32], [5.27, 18.21, 7.35], [7.64, 12.96, 7.43], [4.23, 10.76, 8.09], [8.44, 19.09, 8.09], [2.94, 11.92, 8.44], [2.53, 18.44, 8.14], [1.9, 13.38, 8.35], [6.39, 15.88, 8.41], [4.96, 15.8, 8.52], [4.22, 18.85, 8.37], [4.34, 13.07, 8.47], [0.16, 13.26, 8.64], [4.6, 14.38, 9.53], [0.06, 14.8, 9.43], [8.23, 18.77, 9.75], [0.11, 11.97, 9.82], [2.72, 11.41, 10.05], [6.1, 14.16, 10.26], [6.62, 19.22, 9.99], [7.14, 15.73, 10.11], [4.17, 18.52, 10.07], [8.4, 17.11, 10.07], [3.31, 14.69, 10.53], [0.94, 19.49, 10.69], [5.85, 16.71, 10.86], [1.25, 11.5, 11.12], [5.54, 18.43, 11.28], [1.54, 13.2, 11.66], [5.13, 10.4, 11.7], [7.61, 15.17, 11.77], [4.19, 12.77, 12.1], [8.26, 11.42, 12.19], [2.94, 14.09, 12.32], [2.31, 10.75, 12.43], [1.9, 15.61, 12.38], [6.92, 18.52, 12.44], [4.27, 17.89, 12.49], [3.96, 11.17, 12.62], [4.42, 15.06, 12.86], [0.28, 15.56, 12.9], [4.52, 16.59, 13.58], [0.18, 17.09, 13.61], [8.2, 11.16, 13.85], [0.04, 14.23, 13.95], [2.68, 13.63, 14.04], [6.15, 16.54, 14.08], [6.56, 11.61, 14.09], [7.19, 18.06, 14.16], [4.06, 10.92, 14.29], [8.44, 19.37, 14.38], [3.31, 16.92, 14.7], [0.92, 11.92, 14.75], [5.79, 18.96, 14.83], [1.29, 13.68, 15.16], [5.53, 10.83, 15.4], [1.56, 15.37, 15.73], [5.16, 12.6, 15.81], [7.55, 17.42, 15.86], [4.2, 14.96, 16.19], [8.29, 13.6, 16.27], [2.95, 16.28, 16.4], [2.33, 12.91, 16.47], [1.91, 17.8, 16.48], [6.92, 10.89, 16.53], [4.28, 10.28, 16.61], [3.96, 13.35, 16.71], [4.42, 17.25, 16.95], [0.28, 17.75, 16.99], [4.52, 18.77, 17.66], [0.18, 19.28, 17.7], [8.2, 13.35, 17.94], [0.04, 16.42, 18.04], [2.68, 15.82, 18.12], [6.15, 18.73, 18.16], [6.56, 13.79, 18.18], [7.19, 10.43, 18.25], [4.06, 13.1, 18.38], [8.44, 11.74, 18.46], [3.31, 19.11, 18.79], [0.92, 14.1, 18.84], [5.79, 11.33, 18.92], [1.29, 15.87, 19.25], [5.53, 13.02, 19.49], [1.56, 17.56, 19.82], [5.16, 14.79, 19.89], [7.55, 19.6, 19.94], [4.2, 17.15, 20.27], [8.29, 15.79, 20.36], [2.95, 18.47, 20.49], [2.33, 15.1, 20.56], [1.91, 10.17, 20.57], [6.92, 13.08, 20.61], [4.28, 12.47, 20.7], [3.96, 15.54, 20.8], [4.42, 19.44, 21.03], [0.28, 10.12, 21.07], [4.52, 11.14, 21.75], [0.18, 11.65, 21.79], [8.18, 15.54, 22.01], [0.04, 18.59, 22.09], [2.68, 17.88, 22.15], [6.14, 11.1, 22.26], [6.55, 15.95, 22.22], [7.19, 12.61, 22.33], [4.05, 15.26, 22.46], [8.43, 13.93, 22.54], [3.23, 11.41, 22.78], [0.83, 16.3, 23.0], [5.8, 13.52, 23.0], [1.31, 18.06, 23.29], [5.53, 15.2, 23.55], [1.56, 9.91, 23.97], [5.19, 16.98, 23.94], [7.58, 11.94, 24.05], [4.24, 19.38, 24.24], [8.45, 18.19, 24.54], [2.98, 10.87, 24.53], [2.4, 17.31, 24.59], [1.91, 12.36, 24.59], [6.94, 15.27, 24.65], [4.36, 14.71, 24.87], [4.01, 17.8, 24.79], [4.48, 11.87, 24.84], [0.31, 12.29, 25.16], [4.54, 13.26, 25.8], [0.25, 13.85, 25.82], [8.41, 17.74, 26.16], [0.16, 11.26, 26.49], [2.83, 10.51, 26.27], [6.18, 13.19, 26.25], [6.69, 17.74, 26.25], [7.22, 14.71, 26.32], [4.15, 17.66, 26.48], [0.57, 16.24, 26.53], [3.5, 13.29, 27.08], [0.35, 18.78, 27.41], [5.42, 16.05, 27.99], [5.57, 17.73, 27.65], [3.8, 7.53, 39.06], [6.05, 9.48, 38.15], [7.71, 7.52, 37.4], [3.48, 9.49, 37.46], [0.9, 9.49, 37.17], [3.66, 7.53, 35.89], [6.48, 7.53, 35.27], [0.85, 9.49, 34.26], [2.5, 7.53, 33.63], [6.74, 9.49, 33.64], [4.14, 9.49, 33.07], [6.95, 7.56, 31.97], [1.32, 7.56, 31.4], [4.22, 9.65, 30.18], [5.88, 7.59, 29.67], [1.64, 9.59, 29.8], [7.53, 9.67, 29.43], [2.08, 7.61, 28.44], [3.8, 11.46, 39.06], [6.05, 13.41, 38.15], [7.71, 11.45, 37.4], [3.48, 13.42, 37.46], [0.9, 13.41, 37.17], [3.66, 11.45, 35.89], [6.48, 11.45, 35.27], [0.85, 13.42, 34.26], [2.5, 11.45, 33.63], [6.74, 13.42, 33.64], [4.14, 13.42, 33.02], [7.09, 11.45, 32.03], [1.45, 11.57, 31.36], [4.2, 13.43, 30.08], [5.9, 11.53, 29.88], [1.56, 13.45, 29.62], [7.49, 13.4, 29.27], [1.81, 11.29, 27.81], [3.8, 15.38, 39.06], [6.05, 17.33, 38.15], [7.71, 15.37, 37.4], [3.48, 17.34, 37.46], [0.9, 17.34, 37.17], [3.66, 15.38, 35.89], [6.48, 15.38, 35.27], [0.85, 17.34, 34.26], [2.5, 15.38, 33.63], [6.74, 17.34, 33.64], [4.17, 17.35, 33.25], [7.02, 15.37, 32.0], [1.43, 15.28, 31.36], [4.26, 17.31, 30.46], [5.94, 15.44, 29.76], [1.84, 17.31, 29.86], [7.83, 17.28, 29.73], [2.05, 15.47, 28.18], [3.8, 19.31, 39.06], [6.05, 1.62, 38.15], [7.71, 19.3, 37.4], [3.48, 1.64, 37.46], [0.9, 1.63, 37.17], [3.66, 19.31, 35.89], [6.48, 19.31, 35.27], [0.85, 1.63, 34.26], [2.5, 19.31, 33.63], [6.74, 1.63, 33.64], [4.14, 1.62, 33.0], [7.02, 19.3, 31.92], [1.44, 19.38, 31.33], [4.32, 1.57, 30.06], [5.95, 19.12, 29.55], [1.66, 1.61, 29.61], [7.53, 1.57, 28.81], [2.21, 19.4, 28.02], [3.8, 3.6, 39.06], [6.05, 5.55, 38.15], [7.71, 3.59, 37.4], [3.48, 5.56, 37.46], [0.9, 5.56, 37.17], [3.66, 3.6, 35.89], [6.48, 3.6, 35.27], [0.85, 5.56, 34.26], [2.5, 3.6, 33.63], [6.74, 5.56, 33.64], [4.14, 5.56, 33.03], [7.03, 3.57, 32.01], [1.39, 3.51, 31.37], [4.22, 5.45, 30.14], [5.94, 3.51, 29.8], [1.54, 5.56, 29.81], [7.49, 5.43, 29.27], [1.74, 3.66, 28.26]], "largest_force_eV_per_A": 0.139}, "notes_on_the_results": {"warnings": ["As₂O₅'s bare levels, and so the dipole, are those of its partly filled plane, and may be far from a real surface's. So may the line-up, where the crystals hardly bond.", "The crystals have begun to react or mix, and the values include that. These atoms have lost at least half of their shortest bonds to their own crystal, and are bonded to the other: 1 O of As₂O₅ (from As to Sb) and 1 O of As₂O₅ (from As to Ni)."]}, "run_times": ["structure search with the learned potential PET-MAD and D3 (370 atoms): 2,414 s on 16 vCPUs (AMD EPYC).", "r²SCAN+rVV10 potentials and edges of a bulk crystal in our DFT code (28 atoms): 23 s on 16 vCPUs (Intel Xeon).", "HSE06 band edges of a bulk crystal in our DFT code (28 atoms): 14 s on 60 vCPUs (AMD EPYC).", "r²SCAN+rVV10 relaxation of a slab in our DFT code, 9 runs (90 to 370 atoms): 159 to 4,467 s each on 16 vCPUs (Intel Xeon).", "r²SCAN+rVV10 single point of a slab in our DFT code, 3 runs (370 atoms): 599 to 783 s each on 60 vCPUs (AMD EPYC).", "r²SCAN+rVV10 single point of a slab in our DFT code, 4 runs (90 to 280 atoms): 104 to 519 s each on 16 vCPUs (AMD EPYC, Intel Xeon)."]}